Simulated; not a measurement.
{"formula": "Ba2PdGa10", "space_group": "I4/mmm", "property": "plasma frequency and Fermi velocity", "method": {"name": "r²SCAN", "program": "The DFT code and BoltzTraP2 26.3.1", "known_error": "In our tests on 28 metals, its plasma frequencies missed the measured ones by 13% in the median and were mostly too high, most of all in the magnets Fe and FeSn, at 1.7 and 2.6 times the measured."}, "notes": ["BoltzTraP2 interpolated the bands from 3553 irreducible k-points. The sums over the Fermi surface are at 300 K, without spin–orbit coupling. The plasma frequency is Drude's, unscreened. All electrons are taken to have one mean free path λ, which isn't calculated. Correlations that make electrons heavier are left out."], "values": {"plasma_frequency_eV": 4.15, "rms_fermi_velocity_1e5_m_per_s": 6.73, "resistivity_times_mean_free_path_1e-16_ohm_m2": 20.4, "lowest_plasma_frequency_eV": 2.57, "highest_plasma_frequency_eV": 4.75, "resistivity_times_mean_free_path_along_best_axis_1e-16_ohm_m2": 16.1, "resistivity_times_mean_free_path_along_worst_axis_1e-16_ohm_m2": 44.3}, "structure": {"cell": {"a": 4.496, "c": 27.009}, "sites": [["Ba", "4e", 0, 0, 0.1474], ["Pd", "2a", 0, 0, 0], ["Ga", "4d", 0, 0.5, 0.25], ["Ga", "4e", 0, 0, 0.3024], ["Ga", "4e", 0, 0, 0.3987], ["Ga", "8g", 0, 0.5, 0.0491]], "relaxed_in": "r²SCAN", "starting_structure": "a guess, made by putting other elements into another crystal's structure, and relaxing or resizing it with learned potentials"}, "ground_state": {"method": "r²SCAN", "program": "dft", "energy_above_hull_meV_per_atom": 2, "magnetic_order": "none"}, "notes_on_the_results": {"notes": ["The plasma frequency is 4.75 eV in the ab plane and 2.57 along c, with a root mean square of 4.15. On their own k-mesh, these sums have 0.31 states per eV and atom at the Fermi level.", "The resistivity times λ is 16.1 × 10⁻¹⁶ Ω m² in the ab plane and 44.3 along c, with a harmonic mean of 20.4."]}, "run_times": {"this_property": ["r²SCAN single point with band energies (13 atoms, 144 k-points, bands at 40 k-points): 19 s on 4 vCPUs (AMD EPYC).", "r²SCAN single point with band energies, 11 runs (13 atoms, 144 k-points): from 13 s (bands at 108 k-points) to 94 s (bands at 1,777 k-points) on 16 vCPUs (AMD EPYC), summing to 8.2 min.", "BoltzTraP2, band interpolation and Boltzmann transport, 5 runs (13 atoms): from 4 s (6 bands, 40 irreducible k-points) to 17 s (7 bands, 1,300 irreducible k-points) on 4 vCPUs (AMD EPYC), summing to 38 s.", "BoltzTraP2, band interpolation and Boltzmann transport (13 atoms, 7 bands, 3,553 irreducible k-points): 62 s on 32 vCPUs (AMD EPYC).", "Together these used 2.8 vCPU-hours."]}}